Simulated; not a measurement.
{"material": "amorphous Si₅₃La₄₇ oxide", "family": "silicate, aluminate and oxynitride glasses", "design": {"Al": 0, "Mg": 0, "Sr": 0, "La": 47, "Y": 0, "Sc": 0, "Ta": 0, "Ti": 0, "nitrogen": 0}, "nominal_atomic_percent": {"Si": 19.17, "La": 17.0, "O": 63.83}, "method": "One small cell of this glass, which a learned potential quenched from the melt. r²SCAN in the DFT code relaxed the atoms without spin, in a cell whose volume the potential had set, and HSE06 was run on the result. A gap lies between a cell's highest filled and lowest empty levels at Γ, so tail and defect states count. The formation energy is from the elements' crystals and O₂ and N₂ molecules, with no correction. The quench is many orders of magnitude faster than any real melt's, and the glass has no hydrogen or pores, so a deposited film may be denser or lighter. This composition may crystallise or unmix when it is really melted.", "check_against_measurements": "None of these values has been checked against measurements.", "atoms_in_the_cell": {"La": 14, "O": 53, "Si": 16}, "shows_crystalline_order": false, "formation_energy_ev_per_atom": -3.304, "r2scan_gap_ev": 4.094, "hse06_gap_ev": 5.189, "relaxation": {"converged": true, "steps": 9, "energy_change_ev": -0.124, "largest_force_left_ev_per_angstrom": 0.022}, "structure_from_the_learned_potential": {"cubic_cell_side_angstrom": 10.71, "positions_angstrom": {"La": [[1.738, 9.935, 6.385], [8.29, 3.518, 0.12], [0.4, 5.966, 6.59], [4.08, 1.362, 3.555], [5.983, 8.839, 4.099], [9.489, 1.753, 7.502], [1.642, 4.971, 1.856], [2.619, 1.166, 9.774], [5.783, 6.118, 1.76], [3.199, 5.627, 9.194], [5.226, 9.318, 8.478], [8.845, 8.883, 7.039], [4.323, 4.58, 5.702], [9.216, 7.184, 3.339]], "O": [[1.836, 9.161, 1.729], [1.863, 3.723, 10.099], [3.886, 8.529, 4.967], [7.661, 6.039, 8.001], [4.032, 10.186, 10.655], [0.013, 5.339, 4.12], [7.93, 8.058, 1.509], [0.47, 8.759, 10.262], [10.023, 10.38, 8.495], [10.024, 3.407, 8.953], [6.889, 6.754, 3.576], [6.443, 5.155, 5.809], [2.128, 10.616, 3.99], [3.654, 2.274, 1.411], [6.188, 3.466, 1.191], [0.27, 7.067, 1.724], [7.23, 2.925, 8.844], [8.414, 0.976, 3.588], [4.926, 8.203, 1.676], [5.367, 10.569, 2.377], [2.901, 2.615, 5.244], [5.459, 7.083, 9.344], [3.468, 6.1, 3.607], [6.569, 7.849, 6.504], [1.363, 1.559, 7.283], [2.221, 4.151, 7.15], [0.659, 3.136, 2.963], [7.903, 8.09, 9.513], [0.562, 0.75, 10.517], [6.154, 2.664, 3.905], [0.22, 3.217, 5.668], [2.343, 6.913, 0.246], [4.027, 4.765, 0.652], [5.314, 2.025, 7.272], [7.091, 0.023, 7.546], [10.002, 0.155, 5.663], [10.432, 9.781, 3.237], [1.513, 8.044, 4.12], [3.26, 10.182, 8.028], [5.542, 0.211, 5.364], [7.6, 1.934, 5.884], [2.693, 6.499, 6.045], [10.375, 4.59, 0.476], [8.345, 9.227, 4.568], [6.435, 9.739, 0.061], [4.753, 2.623, 9.815], [0.686, 5.695, 8.885], [7.343, 5.656, 10.59], [0.291, 8.222, 6.792], [8.802, 6.622, 5.823], [8.828, 3.463, 4.054], [8.999, 10.133, 0.172], [4.991, 4.467, 8.059]], "Si": [[0.393, 4.338, 9.732], [6.345, 1.011, 6.488], [1.733, 2.835, 6.355], [7.031, 6.643, 9.359], [1.227, 7.954, 0.76], [10.458, 3.729, 4.125], [7.287, 6.358, 6.406], [10.418, 10.193, 10.068], [7.669, 2.317, 4.25], [5.676, 3.08, 8.495], [9.323, 10.49, 4.24], [7.878, 8.984, 0.229], [2.933, 7.278, 4.625], [4.683, 3.257, 0.666], [1.348, 9.453, 3.223], [5.077, 9.684, 1.052]]}}, "structure_relaxed_by_dft": {"cubic_cell_side_angstrom": 10.71, "positions_angstrom": {"La": [[1.742, 9.934, 6.393], [8.293, 3.468, 0.138], [0.368, 5.963, 6.603], [4.065, 1.368, 3.554], [5.952, 8.837, 4.107], [9.5, 1.762, 7.481], [1.632, 4.957, 1.895], [2.637, 1.189, 9.779], [5.798, 6.192, 1.653], [3.177, 5.566, 9.218], [5.225, 9.293, 8.542], [8.831, 8.888, 7.028], [4.328, 4.605, 5.692], [9.192, 7.176, 3.329]], "O": [[1.822, 9.173, 1.716], [1.835, 3.732, 10.13], [3.851, 8.494, 4.972], [7.656, 5.987, 7.993], [4.053, 10.209, 10.666], [10.701, 5.326, 4.108], [7.958, 8.049, 1.46], [0.467, 8.744, 10.25], [10.089, 10.407, 8.465], [10.036, 3.382, 8.96], [6.903, 6.773, 3.509], [6.453, 5.168, 5.759], [2.135, 10.608, 3.997], [3.674, 2.302, 1.418], [6.212, 3.475, 1.183], [0.3, 7.043, 1.71], [7.25, 2.908, 8.841], [8.385, 0.971, 3.592], [4.935, 8.271, 1.737], [5.399, 10.636, 2.379], [2.884, 2.649, 5.219], [5.497, 7.041, 9.421], [3.402, 6.091, 3.589], [6.55, 7.831, 6.53], [1.397, 1.575, 7.296], [2.244, 4.148, 7.182], [0.65, 3.104, 2.992], [7.9, 8.089, 9.477], [0.598, 0.725, 10.536], [6.146, 2.679, 3.902], [0.225, 3.237, 5.699], [2.384, 6.956, 0.217], [4.041, 4.766, 0.636], [5.308, 2.028, 7.288], [7.056, 10.707, 7.54], [9.987, 0.161, 5.655], [10.423, 9.807, 3.221], [1.472, 8.051, 4.119], [3.251, 10.142, 8.06], [5.486, 0.241, 5.368], [7.586, 1.913, 5.895], [2.635, 6.479, 6.019], [10.338, 4.562, 0.491], [8.347, 9.214, 4.565], [6.453, 9.743, 0.067], [4.767, 2.641, 9.812], [0.668, 5.69, 8.907], [7.423, 5.636, 10.588], [0.283, 8.218, 6.794], [8.791, 6.638, 5.834], [8.826, 3.443, 4.084], [9.006, 10.147, 0.107], [5.028, 4.487, 8.054]], "Si": [[0.364, 4.345, 9.758], [6.318, 0.998, 6.495], [1.756, 2.85, 6.365], [7.072, 6.608, 9.358], [1.238, 7.952, 0.75], [10.458, 3.716, 4.14], [7.277, 6.352, 6.41], [10.448, 10.191, 10.044], [7.648, 2.311, 4.268], [5.691, 3.091, 8.493], [9.307, 10.486, 4.233], [7.897, 8.979, 0.192], [2.884, 7.267, 4.604], [4.709, 3.27, 0.662], [1.337, 9.462, 3.22], [5.106, 9.734, 1.076]]}}, "run_times": ["a learned potential's quench at 7 K/ps in LAMMPS, 4 melts to a run, 4 runs (398 to 401 atoms): 2,979 to 4,311 s each on 4 vCPUs (AMD EPYC).", "a learned potential's quench of 6 small cells in LAMMPS (80 atoms): 288 s on 4 vCPUs (AMD EPYC).", "r²SCAN relaxation, 6 runs (80 to 83 atoms): 33 to 93 s each on 16 vCPUs (AMD EPYC, Intel Xeon).", "r²SCAN single point, 6 runs (80 to 83 atoms): 6 to 13 s each on 16 vCPUs (AMD EPYC, Intel Xeon).", "HSE06 single point, 6 runs (80 to 83 atoms): 16 to 27 s each on 16 vCPUs (AMD EPYC, Intel Xeon)."]}